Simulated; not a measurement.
{"material": "Fm-3m ScSb(100) on Fm-3m NaCl(100)", "family": "metals on semiconductors and insulators", "design": {"substrate": "NaCl", "film": "ScSb", "fit": 1}, "method": "One abrupt interface between two stoichiometric slabs in vacuum, at 0 K, with the film strained to the substrate. Indices are on the axes of each space group's standard setting. Each crystal was relaxed beforehand in r²SCAN+rVV10 in VASP. The learned potential PET-MAD ranked its faces and endings, and with D3 chose the arrangement, and but for magnetic metals and some other magnets set the film's thinning and inner displacements and each slab's far face, which DFT holds as they are. r²SCAN+rVV10 in our DFT code (PAW, 480 eV, dipole correction) relaxed up to 6 Å on each side of the interface, and the same atoms of each slab alone, for up to three pairs of endings. The values are those of the pair with the highest work of separation less the cost of its two cuts, which is the potential's less what the bare slabs gain in DFT. Band edges are those of the unstrained bulk crystals in HSE06, plus any spin–orbit shift from r²SCAN in VASP, lined up by the atoms' potentials in each slab's middle, and followed to the interface along any field there.", "check_against_measurements": {"summary": "The barriers were compared with published measurements on 249 pairs, whatever face was measured and with a pair's two barriers related by its measured gap, and were 0.45 eV off for electrons and 0.53 for holes (root mean square), with the largest misses on wide gaps. Their differences between two substrates under one metal beat predicting none, though for electrons only narrowly without the gaps of over 5 eV, but those between two metals on one substrate didn't: they were 0.44 eV off against 0.38, though 70% of those measured at 0.2 eV or more had the right sign. The works were compared with those of 62 pairs, mostly from liquid drops on ceramics or glass and then raised by 28% (the median by which the solid metals' calculated surface energies exceed their liquids' measured surface tensions), and were 0.76 J/m² too high on average, most of all on nitrides, SiC and diamond, and their differences were worse than predicting none (1.04 against 0.54 J/m²). The dipole is unchecked. Where two metals' barriers were calculated to differ by 0.65 eV or more, the measured difference was typically a third of that, so a ranking of metals is the calculation's, and may not hold in real contacts. The 25 electron barriers that were calculated at 0.6 eV or less, with 1.5 eV or more for holes, were 0.5 eV too low on average. About a fifth of the library was added after this comparison: most of its magnets, ordered alloys and semimetals, every crystal of over 24 atoms, and those with Pr, Nd or a noble gas. Eleven electron barriers with those metals, seven of them Cr's, were then 0.77 eV off, or 0.43 without Cr on BN, which was 2.2 eV too low. Three more were stopped unfinished.", "properties": {"electron barrier": {"bar": "missed, with an error in a change of substrate of 0.63 eV, against a bar of 0.40 and 1.31 for predicting no change", "least_change_taken_as_resolved": "0.65 eV"}, "hole barrier": {"bar": "missed, with an error in a change of substrate of 0.80 eV, against a bar of 0.40 and 1.71 for predicting no change", "least_change_taken_as_resolved": "0.8 eV"}}, "failed": {"a barrier's change between two metals on one substrate": "an error of 0.44 eV, against a bar of 0.40 and 0.38 for predicting no change", "work of separation": "an error in a change of 1.04 J/m², against a bar of 0.45 and 0.54 for predicting no change"}}, "known_limit": "Against measurements of liquid metals on crystals with a gap, this method's works of separation did worse than predicting no change. They are those of ideal, clean faces, and can be many times the measured ones, above all on diamond, SiC and nitrides. Our DFT code often warns that a k-mesh, which is shifted off Γ, lacks the crystal's symmetry. For 107 bulk crystals with that warning, the HSE06 gaps were within 0.1 eV of VASP's. Its effect on the slabs is untested.", "warnings": ["Nothing tests how far the two crystals would react in time, or whether this interface could be grown. Other faces, endings or oxygen contents can give very different values."], "substrate": {"formula": "NaCl", "space_group": "Fm-3m", "lattice_lengths_A": [5.551, 5.551, 5.551], "face": "(100)", "cells_in_the_ending": 1, "outer_planes_before_relaxing": "NaCl, NaCl at 2.8 Å", "on_the_relaxed_bare_face": "each element's outermost atom lies at a depth of 0.0 Å for Cl and 0.1 Å for Na", "hse06_gap_eV": 6.69, "r2scan_rvv10_gap_without_spin_orbit_coupling_eV": 6.02, "spin_orbit_coupling_included": false, "bare_ionisation_energy_eV": 7.54, "bare_electron_affinity_eV": 0.85}, "film": {"formula": "ScSb", "space_group": "Fm-3m", "lattice_lengths_A": [5.872, 5.872, 5.872], "face": "(100)", "cells_in_the_ending": 1, "outer_planes_before_relaxing": "ScSb, ScSb at 2.9 Å", "on_the_relaxed_bare_face": "each element's outermost atom lies at a depth of 0.0 Å for Sb and 0.3 Å for Sc", "note": "The lattice lengths are the unstrained crystal's, and the bare levels the strained film's.", "bare_work_function_eV": 4.29}, "fit": "8 cells of ScSb(100) on 9 of NaCl(100), with [010] along [011], in 138.7 Å² and 190 atoms; the film is strained by +0.3% and +0.3% in the plane and +0.1% along its normal", "values": {"electron_barrier_eV": 2.5, "hole_barrier_eV": 4.18, "work_of_separation_J_per_m2": 0.24, "shortest_distance_across_A": 2.8, "interface_dipole_eV": 0.93}, "standard_errors": {}, "definitions": {"electron_barrier_eV": "The substrate's conduction edge less the Fermi level.", "hole_barrier_eV": "The Fermi level less the substrate's valence edge.", "work_of_separation_J_per_m2": "The energy to part the interface into two relaxed slabs, with the film still strained.", "shortest_distance_across_A": "The shortest distance between an atom of the substrate and one of the film.", "interface_dipole_eV": "How far joining raises the film's levels against the substrate's, from where a common vacuum level puts them."}, "search": ["the learned potential PET-MAD, with D3's dispersion, relaxed 32 placings, and has a work of separation of 0.33 J/m² for this one", "NaCl ends, before relaxing and in one cell of its face, in NaCl, NaCl at 2.8 Å", "ScSb ends, before relaxing and in one cell of its face, in ScSb, ScSb at 2.9 Å"], "other_endings": [], "bonding": "shortest distance across 2.80 Å (Sc–Cl, the film's atom first); contacts within 1.17 times their covalent radii and 0.7 Å of both atoms' shortest: Sc–Cl 1.4 per nm² at 2.80–2.81 Å, Sb–Na 1.4 per nm² at 3.51–3.53 Å, Sc–Na 1.4 per nm² at 3.87 Å", "structure": {"cell_A": [[11.776, 0.0, 0.0], [0.0, 11.776, 0.0], [0.0, 0.0, 43.2]], "symbols": "Na Cl Na Cl Na Cl Na Cl Na Cl Na Cl Na Cl Na Cl Na Cl Na Cl Na Cl Na Cl Na Cl Na Cl Na Cl Na Cl Na Cl Na Cl Na Cl Na Cl Na Cl Na Cl Na Cl Na Cl Na Cl Na Cl Na Cl Na Cl Na Cl Na Cl Na Cl Na Cl Na Cl Na Cl Na Cl Na Cl Na Cl Na Cl Na Cl Na Cl Na Cl Na Cl Na Cl Na Cl Na Cl Na Cl Na Cl Na Cl Na Cl Na Cl Na Cl Na Cl Na Cl Na Cl Na Cl Na Cl Na Cl Na Cl Na Cl Na Cl Na Cl Na Cl Na Cl Sc Sb Sc Sb Sc Sb Sc Sb Sc Sb Sc Sb Sc Sb Sc Sb Sc Sb Sc Sb Sc Sb Sc Sb Sc Sb Sc Sb Sc Sb Sc Sb Sc Sb Sc Sb Sc Sb Sc Sb Sc Sb Sc Sb Sc Sb Sc Sb Sc Sb Sc Sb Sc Sb Sc Sb Sc Sb Sc Sb Sc Sb Sc Sb", "substrate_atoms": 126, "positions_from_the_learned_potential_A": [[3.93, 3.92, 7.1], [1.97, 1.96, 6.99], [1.97, 1.97, 9.81], [0.0, 3.92, 9.84], [0.0, 0.0, 12.61], [1.96, 1.96, 12.61], [1.96, 1.96, 15.38], [3.93, 0.0, 15.38], [0.0, 0.0, 18.16], [1.96, 1.96, 18.16], [1.95, 2.0, 20.94], [0.05, 11.76, 20.98], [11.76, 0.02, 23.75], [1.96, 1.99, 23.72], [3.93, 7.85, 7.1], [1.97, 5.89, 6.99], [1.97, 5.89, 9.81], [0.0, 7.85, 9.84], [0.0, 3.93, 12.61], [1.96, 5.89, 12.61], [1.96, 5.89, 15.38], [3.93, 3.93, 15.38], [0.0, 3.93, 18.16], [1.96, 5.89, 18.16], [1.98, 5.87, 20.89], [11.73, 3.96, 20.99], [0.01, 3.93, 23.75], [1.98, 5.88, 23.59], [3.93, 11.78, 7.1], [1.97, 9.81, 6.99], [1.97, 9.82, 9.81], [0.0, 11.78, 9.84], [0.0, 7.85, 12.61], [1.96, 9.81, 12.61], [1.96, 9.81, 15.38], [3.93, 7.85, 15.38], [0.0, 7.85, 18.16], [1.96, 9.81, 18.16], [1.94, 9.8, 20.82], [11.77, 7.85, 20.99], [0.01, 7.87, 23.74], [1.82, 9.72, 24.44], [7.85, 3.92, 7.1], [5.89, 1.96, 6.99], [5.9, 1.97, 9.81], [3.93, 3.92, 9.84], [3.93, 0.0, 12.61], [5.89, 1.96, 12.61], [5.89, 1.96, 15.38], [7.85, 0.0, 15.38], [3.93, 0.0, 18.16], [5.89, 1.96, 18.16], [5.88, 1.97, 20.94], [3.89, 11.74, 20.99], [3.92, 0.02, 23.68], [5.88, 1.97, 23.72], [7.85, 7.85, 7.1], [5.89, 5.89, 6.99], [5.9, 5.89, 9.81], [3.93, 7.85, 9.84], [3.93, 3.93, 12.61], [5.89, 5.89, 12.61], [5.89, 5.89, 15.38], [7.85, 3.93, 15.38], [3.93, 3.93, 18.16], [5.89, 5.89, 18.16], [5.86, 5.89, 20.94], [3.94, 3.92, 20.93], [3.94, 3.92, 23.72], [5.88, 5.9, 23.72], [7.85, 11.78, 7.1], [5.89, 9.81, 6.99], [5.9, 9.82, 9.81], [3.93, 11.78, 9.84], [3.93, 7.85, 12.61], [5.89, 9.81, 12.61], [5.89, 9.81, 15.38], [7.85, 7.85, 15.38], [3.93, 7.85, 18.16], [5.89, 9.81, 18.16], [5.92, 9.81, 20.94], [3.9, 7.9, 20.98], [3.94, 7.85, 23.73], [5.9, 9.82, 23.74], [0.0, 3.92, 7.1], [9.82, 1.96, 6.99], [9.82, 1.97, 9.81], [7.85, 3.92, 9.84], [7.85, 0.0, 12.61], [9.81, 1.96, 12.61], [9.81, 1.96, 15.38], [11.78, 0.0, 15.38], [7.85, 0.0, 18.16], [9.81, 1.96, 18.16], [9.82, 1.93, 20.94], [7.83, 0.02, 20.93], [7.83, 0.03, 23.71], [9.81, 1.96, 23.75], [0.0, 7.85, 7.1], [9.82, 5.89, 6.99], [9.82, 5.89, 9.81], [7.85, 7.85, 9.84], [7.85, 3.93, 12.61], [9.81, 5.89, 12.61], [9.81, 5.89, 15.38], [11.78, 3.93, 15.38], [7.85, 3.93, 18.16], [9.81, 5.89, 18.16], [9.83, 5.91, 20.82], [7.89, 3.96, 20.99], [7.83, 3.93, 23.68], [9.94, 6.06, 24.45], [0.0, 11.78, 7.1], [9.82, 9.81, 6.99], [9.82, 9.82, 9.81], [7.85, 11.78, 9.84], [7.85, 7.85, 12.61], [9.81, 9.81, 12.61], [9.81, 9.81, 15.38], [11.78, 7.85, 15.38], [7.85, 7.85, 18.16], [9.81, 9.81, 18.16], [9.79, 9.83, 20.88], [7.87, 7.81, 20.98], [7.84, 7.88, 23.75], [9.79, 9.85, 23.56], [7.33, 6.46, 35.91], [7.33, 9.41, 36.21], [7.33, 9.4, 33.18], [7.33, 6.46, 33.09], [7.35, 6.47, 30.13], [7.34, 9.4, 30.27], [7.35, 9.41, 27.44], [7.29, 6.46, 27.18], [1.44, 6.46, 35.91], [1.44, 9.41, 36.21], [1.44, 9.4, 33.18], [1.44, 6.46, 33.09], [1.41, 6.49, 30.12], [1.45, 9.41, 30.17], [1.49, 9.45, 27.12], [1.44, 6.47, 27.13], [4.38, 3.52, 35.91], [4.39, 6.46, 36.21], [4.39, 6.46, 33.18], [4.38, 3.52, 33.09], [4.37, 3.53, 30.12], [4.38, 6.47, 30.28], [4.37, 6.47, 27.45], [4.38, 3.53, 27.14], [7.33, 0.57, 35.91], [7.33, 3.52, 36.21], [7.33, 3.51, 33.18], [7.33, 0.57, 33.09], [7.35, 0.56, 30.12], [7.33, 3.52, 30.29], [7.31, 3.51, 27.5], [7.34, 0.57, 27.14], [10.27, 3.52, 35.91], [10.27, 6.46, 36.21], [10.27, 6.46, 33.18], [10.27, 3.52, 33.09], [10.28, 3.53, 30.14], [10.27, 6.46, 30.16], [10.23, 6.42, 27.11], [10.27, 3.48, 27.18], [1.44, 0.57, 35.91], [1.44, 3.52, 36.21], [1.44, 3.51, 33.18], [1.44, 0.57, 33.09], [1.44, 0.56, 30.14], [1.44, 3.53, 30.28], [1.44, 3.54, 27.45], [1.45, 0.61, 27.18], [4.38, 9.41, 35.91], [4.39, 0.57, 36.21], [4.39, 0.57, 33.18], [4.38, 9.4, 33.09], [4.37, 9.4, 30.14], [4.39, 0.58, 30.29], [4.4, 0.6, 27.5], [4.43, 9.42, 27.18], [10.27, 9.41, 35.91], [10.27, 0.57, 36.21], [10.27, 0.57, 33.18], [10.27, 9.4, 33.09], [10.3, 9.37, 30.11], [10.28, 0.57, 30.27], [10.28, 0.56, 27.44], [10.28, 9.4, 27.12]], "relaxed_positions_A": [[3.93, 3.92, 7.1], [1.97, 1.96, 6.99], [1.97, 1.97, 9.81], [0.0, 3.92, 9.84], [0.0, 0.0, 12.61], [1.96, 1.96, 12.61], [1.96, 1.96, 15.38], [3.93, 0.0, 15.38], [0.0, 0.0, 18.16], [1.96, 1.96, 18.16], [1.96, 1.99, 20.94], [0.04, 11.76, 20.96], [11.77, 0.02, 23.77], [1.96, 1.99, 23.68], [3.93, 7.85, 7.1], [1.97, 5.89, 6.99], [1.97, 5.89, 9.81], [0.0, 7.85, 9.84], [0.0, 3.93, 12.61], [1.96, 5.89, 12.61], [1.96, 5.89, 15.38], [3.93, 3.93, 15.38], [0.0, 3.93, 18.16], [1.96, 5.89, 18.16], [1.98, 5.88, 20.9], [11.73, 3.95, 20.97], [-0.0, 3.93, 23.77], [1.98, 5.88, 23.58], [3.93, 11.78, 7.1], [1.97, 9.81, 6.99], [1.97, 9.82, 9.81], [0.0, 11.78, 9.84], [0.0, 7.85, 12.61], [1.96, 9.81, 12.61], [1.96, 9.81, 15.38], [3.93, 7.85, 15.38], [0.0, 7.85, 18.16], [1.96, 9.81, 18.16], [1.94, 9.8, 20.88], [11.78, 7.86, 20.98], [0.0, 7.87, 23.77], [1.84, 9.73, 24.39], [7.85, 3.92, 7.1], [5.89, 1.96, 6.99], [5.9, 1.97, 9.81], [3.93, 3.92, 9.84], [3.93, 0.0, 12.61], [5.89, 1.96, 12.61], [5.89, 1.96, 15.38], [7.85, 0.0, 15.38], [3.93, 0.0, 18.16], [5.89, 1.96, 18.16], [5.88, 1.97, 20.95], [3.89, 11.74, 20.97], [3.92, 0.0, 23.7], [5.88, 1.97, 23.69], [7.85, 7.85, 7.1], [5.89, 5.89, 6.99], [5.9, 5.89, 9.81], [3.93, 7.85, 9.84], [3.93, 3.93, 12.61], [5.89, 5.89, 12.61], [5.89, 5.89, 15.38], [7.85, 3.93, 15.38], [3.93, 3.93, 18.16], [5.89, 5.89, 18.16], [5.86, 5.9, 20.94], [3.94, 3.92, 20.91], [3.93, 3.92, 23.75], [5.87, 5.9, 23.69], [7.85, 11.78, 7.1], [5.89, 9.81, 6.99], [5.9, 9.82, 9.81], [3.93, 11.78, 9.84], [3.93, 7.85, 12.61], [5.89, 9.81, 12.61], [5.89, 9.81, 15.38], [7.85, 7.85, 15.38], [3.93, 7.85, 18.16], [5.89, 9.81, 18.16], [5.91, 9.81, 20.95], [3.9, 7.9, 20.96], [3.93, 7.86, 23.77], [5.9, 9.82, 23.7], [0.0, 3.92, 7.1], [9.82, 1.96, 6.99], [9.82, 1.97, 9.81], [7.85, 3.92, 9.84], [7.85, 0.0, 12.61], [9.81, 1.96, 12.61], [9.81, 1.96, 15.38], [11.78, 0.0, 15.38], [7.85, 0.0, 18.16], [9.81, 1.96, 18.16], [9.82, 1.94, 20.95], [7.84, 0.02, 20.91], [7.84, 0.02, 23.75], [9.81, 1.96, 23.71], [0.0, 7.85, 7.1], [9.82, 5.89, 6.99], [9.82, 5.89, 9.81], [7.85, 7.85, 9.84], [7.85, 3.93, 12.61], [9.81, 5.89, 12.61], [9.81, 5.89, 15.38], [11.78, 3.93, 15.38], [7.85, 3.93, 18.16], [9.81, 5.89, 18.16], [9.83, 5.91, 20.88], [7.89, 3.97, 20.97], [7.85, 3.94, 23.7], [9.92, 6.03, 24.39], [0.0, 11.78, 7.1], [9.82, 9.81, 6.99], [9.82, 9.82, 9.81], [7.85, 11.78, 9.84], [7.85, 7.85, 12.61], [9.81, 9.81, 12.61], [9.81, 9.81, 15.38], [11.78, 7.85, 15.38], [7.85, 7.85, 18.16], [9.81, 9.81, 18.16], [9.8, 9.84, 20.9], [7.87, 7.81, 20.96], [7.84, 7.86, 23.78], [9.79, 9.84, 23.56], [7.33, 6.46, 35.94], [7.34, 9.4, 36.23], [7.34, 9.39, 33.2], [7.33, 6.45, 33.11], [7.35, 6.46, 30.17], [7.34, 9.39, 30.29], [7.35, 9.4, 27.46], [7.3, 6.45, 27.2], [1.45, 6.46, 35.94], [1.45, 9.4, 36.23], [1.45, 9.39, 33.2], [1.45, 6.45, 33.11], [1.42, 6.47, 30.15], [1.45, 9.4, 30.18], [1.49, 9.43, 27.16], [1.45, 6.45, 27.16], [4.39, 3.51, 35.94], [4.39, 6.45, 36.23], [4.39, 6.45, 33.2], [4.39, 3.51, 33.11], [4.38, 3.52, 30.18], [4.39, 6.45, 30.29], [4.38, 6.45, 27.47], [4.39, 3.51, 27.2], [7.33, 0.57, 35.94], [7.34, 3.51, 36.23], [7.34, 3.51, 33.2], [7.33, 0.56, 33.11], [7.35, 0.55, 30.18], [7.33, 3.5, 30.3], [7.32, 3.5, 27.5], [7.34, 0.56, 27.2], [10.28, 3.51, 35.94], [10.28, 6.45, 36.23], [10.28, 6.45, 33.2], [10.28, 3.51, 33.11], [10.29, 3.52, 30.17], [10.28, 6.45, 30.18], [10.24, 6.4, 27.16], [10.28, 3.46, 27.21], [1.45, 0.57, 35.94], [1.45, 3.51, 36.23], [1.45, 3.51, 33.2], [1.45, 0.56, 33.11], [1.44, 0.54, 30.17], [1.45, 3.51, 30.29], [1.45, 3.52, 27.47], [1.45, 0.6, 27.2], [4.39, 9.4, 35.94], [4.39, 0.57, 36.23], [4.39, 0.56, 33.2], [4.39, 9.4, 33.11], [4.37, 9.39, 30.17], [4.39, 0.56, 30.3], [4.4, 0.57, 27.5], [4.43, 9.4, 27.21], [10.28, 9.4, 35.94], [10.28, 0.57, 36.23], [10.28, 0.56, 33.2], [10.28, 9.4, 33.11], [10.3, 9.37, 30.15], [10.28, 0.56, 30.29], [10.28, 0.55, 27.46], [10.28, 9.39, 27.16]], "largest_force_eV_per_A": 0.039}, "run_times": ["structure search with the learned potential PET-MAD and D3 (190 atoms): 143 s on 16 vCPUs (Intel Xeon).", "r²SCAN+rVV10 potentials and edges of a bulk crystal in our DFT code (2 atoms): 4 s on 16 vCPUs (AMD EPYC).", "HSE06 band edges of a bulk crystal in our DFT code (2 atoms): 5 s on 16 vCPUs (Intel Xeon).", "r²SCAN+rVV10 relaxation of a slab in our DFT code, 3 runs (64 to 190 atoms): 51 to 576 s each on 16 vCPUs (Intel Xeon).", "r²SCAN+rVV10 single point of a slab in our DFT code (190 atoms): 329 s on 60 vCPUs (Intel Xeon).", "r²SCAN+rVV10 single point of a slab in our DFT code, 2 runs (64 to 126 atoms): 65 to 353 s each on 16 vCPUs (Intel Xeon)."]}